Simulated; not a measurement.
{"material": "amorphous Si₁₆Te₈₄", "family": "chalcogenide glasses", "design": {"Ge": 0, "As": 0, "Sb": 0, "Si": 16, "Ga": 0, "chalcogens": {"Te": 100}}, "nominal_atomic_percent": {"Si": 16, "Te": 84.0}, "method": "One small cell of this glass, which a learned potential quenched from the melt. r²SCAN-D3 in the DFT code relaxed the atoms without spin, in a cell whose volume the potential had set, and HSE06 was run on the result. A gap lies between a cell's highest filled and lowest empty levels at Γ. The gap without tail states leaves about four orbitals per hundred atoms out of each band. The formation energy is from the elements' crystals, with no correction. The quench is many orders of magnitude faster than any real melt's, and the glass has no hydrogen or pores, so a deposited film may be denser or lighter. This composition may crystallise or unmix when it is really melted. In tests r²SCAN-D3 lowered the potential's resting cells by 20 to 75 meV/atom, so the potential's structures are approximate.", "check_against_measurements": "None of these values has been checked against measurements.", "atoms_in_the_cell": {"Si": 13, "Te": 68}, "shows_crystalline_order": false, "formation_energy_ev_per_atom": 0.06, "r2scan_gap_ev": 0.354, "r2scan_gap_without_tail_states_ev": 1.103, "hse06_gap_ev": 0.464, "hse06_gap_without_tail_states_ev": 1.496, "relaxation": {"converged": true, "steps": 24, "energy_change_ev": -3.47, "largest_force_left_ev_per_angstrom": 0.053}, "structure_from_the_learned_potential": {"cubic_cell_side_angstrom": 14.354, "positions_angstrom": {"Si": [[4.084, 2.525, 10.413], [3.398, 13.057, 10.123], [10.525, 0.138, 6.07], [7.462, 3.463, 9.818], [2.902, 3.643, 4.654], [7.393, 8.793, 2.121], [11.94, 14.086, 13.884], [12.371, 6.08, 2.452], [13.168, 5.002, 13.803], [8.629, 10.765, 10.067], [9.226, 3.317, 6.728], [2.512, 7.695, 13.334], [6.985, 12.273, 3.383]], "Te": [[3.071, 10.852, 6.91], [9.007, 9.293, 12.08], [6.772, 5.523, 8.493], [9.908, 9.051, 1.962], [13.585, 4.315, 7.769], [0.56, 12.771, 1.648], [9.037, 5.811, 6.887], [6.065, 1.368, 9.427], [2.378, 9.833, 0.311], [11.797, 3.897, 1.283], [8.065, 14.135, 6.657], [0.643, 11.931, 12.556], [6.179, 10.489, 9.556], [0.993, 8.111, 7.021], [10.092, 1.42, 13.545], [2.482, 5.887, 0.771], [3.472, 11.123, 4.148], [9.92, 9.924, 8.05], [6.075, 5.281, 3.942], [2.278, 0.85, 10.907], [7.644, 10.854, 5.381], [7.758, 4.952, 1.649], [13.151, 7.372, 0.413], [4.137, 13.924, 14.323], [4.294, 13.255, 7.753], [8.828, 13.886, 2.735], [6.648, 7.113, 0.372], [4.651, 3.608, 12.631], [7.178, 2.259, 5.662], [11.074, 2.463, 5.224], [6.409, 10.962, 1.285], [14.146, 9.214, 4.59], [0.518, 13.757, 5.053], [9.366, 13.143, 10.366], [0.609, 3.195, 3.686], [11.9, 4.944, 11.63], [13.063, 7.001, 8.159], [1.49, 11.407, 9.918], [2.568, 1.031, 1.796], [13.258, 13.972, 11.747], [11.732, 8.921, 11.723], [13.456, 11.534, 6.041], [3.032, 8.305, 2.557], [11.0, 12.803, 4.27], [9.747, 2.665, 9.13], [10.46, 7.047, 3.787], [0.728, 7.597, 11.527], [8.141, 13.89, 12.92], [14.2, 5.838, 4.176], [7.395, 3.962, 12.286], [3.16, 2.22, 6.738], [3.451, 6.021, 5.265], [4.547, 2.845, 2.878], [11.019, 11.811, 0.05], [13.248, 0.678, 1.44], [1.096, 3.944, 13.502], [2.866, 7.614, 9.716], [4.938, 13.532, 4.182], [5.205, 12.109, 11.654], [13.7, 3.297, 10.351], [0.018, 0.828, 7.39], [4.611, 7.64, 11.943], [12.952, 10.736, 1.823], [12.325, 10.284, 9.377], [11.92, 14.006, 8.157], [6.72, 8.303, 4.505], [6.492, 0.72, 0.811], [3.193, 4.194, 8.718]]}}, "structure_relaxed_by_dft": {"cubic_cell_side_angstrom": 14.354, "positions_angstrom": {"Si": [[4.131, 2.434, 10.595], [3.41, 12.885, 9.99], [10.746, 0.235, 5.9], [7.503, 3.514, 9.811], [2.616, 3.648, 4.835], [7.372, 8.693, 2.26], [12.099, 14.064, 13.558], [12.209, 6.033, 2.296], [12.831, 4.861, 13.667], [8.314, 10.504, 10.083], [9.112, 3.239, 6.651], [2.234, 7.624, 13.989], [6.83, 12.259, 3.169]], "Te": [[4.008, 10.676, 6.77], [8.974, 9.018, 11.985], [6.591, 5.406, 8.365], [9.813, 9.218, 1.966], [13.405, 4.578, 7.607], [1.069, 13.314, 1.137], [8.878, 5.749, 6.833], [6.141, 1.368, 9.627], [2.341, 9.612, 1.117], [11.326, 3.918, 1.178], [8.396, 14.023, 6.601], [0.404, 11.214, 12.117], [5.858, 9.874, 9.87], [0.847, 8.746, 6.989], [10.221, 1.236, 12.799], [2.002, 5.545, 1.075], [3.214, 11.52, 4.203], [9.665, 9.694, 8.074], [6.144, 4.795, 4.579], [2.486, 0.592, 11.18], [7.794, 11.051, 5.163], [7.948, 4.879, 2.468], [12.822, 7.269, 0.147], [5.082, 0.376, 14.015], [4.618, 13.174, 7.762], [8.687, 13.804, 2.338], [6.526, 6.693, 0.95], [4.769, 4.122, 12.392], [7.093, 2.081, 5.653], [11.03, 2.635, 5.139], [6.29, 10.731, 1.216], [0.803, 9.134, 4.225], [1.078, 13.681, 5.729], [8.689, 12.985, 10.121], [0.37, 3.067, 3.827], [11.698, 4.472, 11.492], [12.964, 7.312, 7.78], [1.456, 11.35, 9.483], [2.787, 1.327, 0.883], [13.436, 13.635, 11.513], [11.708, 9.538, 11.836], [13.459, 11.764, 5.607], [2.986, 7.545, 3.376], [11.565, 13.06, 4.059], [9.703, 2.595, 9.042], [10.909, 7.527, 3.84], [0.636, 7.656, 11.983], [8.331, 13.543, 12.821], [13.777, 5.649, 4.2], [7.543, 3.954, 12.3], [3.121, 2.109, 6.808], [2.876, 5.93, 5.806], [4.384, 3.097, 3.104], [11.014, 11.945, 0.021], [13.349, 0.792, 1.091], [0.809, 3.881, 13.434], [2.909, 7.152, 10.43], [4.863, 13.711, 3.78], [5.005, 11.803, 11.655], [14.268, 4.112, 10.186], [14.333, 1.044, 7.701], [4.367, 7.936, 12.659], [13.42, 10.936, 0.931], [11.916, 10.645, 9.292], [11.9, 14.177, 8.111], [6.683, 8.558, 4.66], [7.075, 1.439, 1.248], [2.975, 4.041, 8.916]]}}, "run_times": ["a learned potential's quench at 0.5 K/ps in LAMMPS, 4 melts to a run, 4 runs (400 atoms): 4,184 to 6,416 s each on 4 vCPUs (AMD EPYC).", "a learned potential's quench of 6 small cells in LAMMPS (81 atoms): 201 s on 4 vCPUs (AMD EPYC).", "r²SCAN-D3 relaxation, 6 runs (81 atoms): 338 to 1,025 s each on 16 vCPUs (AMD EPYC, Intel Xeon).", "r²SCAN-D3 single point, 6 runs (81 atoms): 10 to 18 s each on 16 vCPUs (AMD EPYC, Intel Xeon).", "HSE06 single point, 6 runs (81 atoms): 44 to 83 s each on 16 vCPUs (AMD EPYC, Intel Xeon)."]}